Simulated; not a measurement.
{"formula": "RaAg2SiS4", "space_group": "I222", "property": "band gap", "method": {"name": "HSE06, without phonons or spin–orbit coupling, but for the values that name the coupling", "program": "dft", "known_error": "In our tests on 80 compounds of Cu or Ag, HSE06 missed the measured gap by 0.35 eV on average, and was usually too narrow."}, "notes": ["The change that spin–orbit coupling makes to the gap is from HSE06 made self-consistent with it.", "Coordinates of k are in the reciprocal axes of the conventional cell.", "The remaining notes are on the crystal's structure and ground state.", "Nearly all the compounds of Ra from which the hull is built are copies of like elements' compounds, so a missing competing phase is likelier than usual."], "caution": "The crystal's structure or ground state is in some doubt; see the notes after the results.", "structure": {"cell": {"a": 6.641, "b": 7.085, "c": 8.211}, "sites": [["Ag", "4i", 0, 0, 0.3075], ["Ra", "2b", 0.5, 0, 0], ["Si", "2d", 0, 0.5, 0], ["S", "8k", 0.1831, 0.3221, 0.149]], "relaxed_in": "r²SCAN", "starting_structure": "a guess, made by putting other elements into another crystal's structure, with its cell estimated from like compounds, by learned potentials and a fit to DFT's volumes"}, "values": {"band_gap_eV": 2.03, "gap_type": "indirect", "valence_top_at": "zone-boundary point k = (0, 0, 1)", "conduction_bottom_at": "Γ", "least_direct_gap_eV": 2.43, "least_direct_gap_at": "zone-boundary point k = (0, 0, 1)", "band_gap_with_spin_orbit_eV": 2.02, "least_direct_gap_with_spin_orbit_eV": 2.43}, "ground_state": {"method": "r²SCAN", "program": "dft", "energy_above_hull_meV_per_atom": 0, "band_gap_eV": 1.44, "band_gap_with_spin_orbit_eV": 1.44, "magnetic_order": "none"}, "notes_on_the_results": {"notes": ["The remaining notes are on the crystal's structure and ground state.", "The crystal's relaxation moved far from the starting structure."]}, "run_times": {"this_property": ["HSE06 single point (8 atoms, 96 k-points): 10 s on 16 vCPUs (AMD EPYC).", "HSE06 single point with band energies (8 atoms, 3×3×3 k-mesh, bands at 1 k-point): 12 s on 16 vCPUs (Intel Xeon).", "HSE06+SOC single point with band energies (8 atoms, 3×3×3 k-mesh, bands at 1 k-point): 2.4 min on 32 vCPUs (Intel Xeon).", "Together these used 83 vCPU-minutes."]}}